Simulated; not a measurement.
{"material": "I4/mmm Pt₂Si(112) on Fd-3m Y₂Ti₂O₇(110)", "family": "metals on semiconductors and insulators", "design": {"substrate": "Y2Ti2O7", "film": "Pt2Si", "fit": 1}, "method": "One abrupt interface between two stoichiometric slabs in vacuum, at 0 K, with the film strained to the substrate. Indices are on the axes of each space group's standard setting. Each crystal was relaxed beforehand in r²SCAN+rVV10 in VASP. The learned potential PET-MAD ranked its faces and endings, and with D3 chose the arrangement, and but for magnetic metals and some other magnets set the film's thinning and inner displacements and each slab's far face, which DFT holds as they are. r²SCAN+rVV10 in our DFT code (PAW, 480 eV, dipole correction) relaxed up to 6 Å on each side of the interface, and the same atoms of each slab alone, for up to three pairs of endings. The values are those of the pair with the highest work of separation less the cost of its two cuts, which is the potential's less what the bare slabs gain in DFT. Band edges are those of the unstrained bulk crystals in HSE06, plus any spin–orbit shift from r²SCAN in VASP, lined up by the atoms' potentials in each slab's middle, and followed to the interface along any field there.", "check_against_measurements": {"summary": "The barriers were compared with published measurements on 249 pairs, whatever face was measured and with a pair's two barriers related by its measured gap, and were 0.45 eV off for electrons and 0.53 for holes (root mean square), with the largest misses on wide gaps. Their differences between two substrates under one metal beat predicting none, though for electrons only narrowly without the gaps of over 5 eV, but those between two metals on one substrate didn't: they were 0.44 eV off against 0.38, though 70% of those measured at 0.2 eV or more had the right sign. The works were compared with those of 62 pairs, mostly from liquid drops on ceramics or glass and then raised by 28% (the median by which the solid metals' calculated surface energies exceed their liquids' measured surface tensions), and were 0.76 J/m² too high on average, most of all on nitrides, SiC and diamond, and their differences were worse than predicting none (1.04 against 0.54 J/m²). The dipole is unchecked. Where two metals' barriers were calculated to differ by 0.65 eV or more, the measured difference was typically a third of that, so a ranking of metals is the calculation's, and may not hold in real contacts. The 25 electron barriers that were calculated at 0.6 eV or less, with 1.5 eV or more for holes, were 0.5 eV too low on average. About a fifth of the library was added after this comparison: most of its magnets, ordered alloys and semimetals, every crystal of over 24 atoms, and those with Pr, Nd or a noble gas. Eleven electron barriers with those metals, seven of them Cr's, were then 0.77 eV off, or 0.43 without Cr on BN, which was 2.2 eV too low. Three more were stopped unfinished.", "properties": {"electron barrier": {"bar": "missed, with an error in a change of substrate of 0.63 eV, against a bar of 0.40 and 1.31 for predicting no change", "least_change_taken_as_resolved": "0.65 eV"}, "hole barrier": {"bar": "missed, with an error in a change of substrate of 0.80 eV, against a bar of 0.40 and 1.71 for predicting no change", "least_change_taken_as_resolved": "0.8 eV"}}, "failed": {"a barrier's change between two metals on one substrate": "an error of 0.44 eV, against a bar of 0.40 and 0.38 for predicting no change", "work of separation": "an error in a change of 1.04 J/m², against a bar of 0.45 and 0.54 for predicting no change"}}, "known_limit": "Against measurements of liquid metals on crystals with a gap, this method's works of separation did worse than predicting no change. They are those of ideal, clean faces, and can be many times the measured ones, above all on diamond, SiC and nitrides. Our DFT code often warns that a k-mesh, which is shifted off Γ, lacks the crystal's symmetry. For 107 bulk crystals with that warning, the HSE06 gaps were within 0.1 eV of VASP's. Its effect on the slabs is untested.", "warnings": ["Nothing tests how far the two crystals would react in time, or whether this interface could be grown. Other faces, endings or oxygen contents can give very different values."], "caution": "Some of these results are doubtful; see the notes after them.", "substrate": {"formula": "Y2Ti2O7", "space_group": "Fd-3m", "lattice_lengths_A": [10.079, 10.079, 10.079], "face": "(110)", "cells_in_the_ending": 1, "outer_planes_before_relaxing": "O₂, YTi at 0.3 Å, O₂ at 0.6 Å, Y₂Ti₂O₆ at 2.1 Å (the cut goes through a plane of O₄, and leaves it partly filled, with O₂)", "on_the_relaxed_bare_face": "each element's outermost atom lies at a depth of 0.0 Å for O, 0.3 Å for Y and 0.3 Å for Ti", "hse06_gap_eV": 4.5, "r2scan_rvv10_gap_without_spin_orbit_coupling_eV": 3.29, "spin_orbit_coupling_included": true, "bare_ionisation_energy_eV": 7.03, "bare_electron_affinity_eV": 2.53}, "film": {"formula": "Pt2Si", "space_group": "I4/mmm", "lattice_lengths_A": [3.938, 3.938, 5.954], "face": "(112)", "cells_in_the_ending": 1, "outer_planes_before_relaxing": "Pt₂Si, Pt₂Si at 2.0 Å", "on_the_relaxed_bare_face": "each element's outermost atom lies at a depth of 0.0 Å for Si and 0.2 Å for Pt", "note": "The lattice lengths are the unstrained crystal's, and the bare levels the strained film's.", "bare_work_function_eV": 5.37}, "fit": "3 cells of Pt₂Si(112) on 1 of Y₂Ti₂O₇(110), with [1-31] along [1-10], in 71.8 Å² and 186 atoms; the film is strained by +4.5% and +0.9% in the plane and −2.8% along its normal", "values": {"electron_barrier_eV": 0.73, "hole_barrier_eV": 3.77, "work_of_separation_J_per_m2": 1.1, "shortest_distance_across_A": 1.72, "interface_dipole_eV": 2.11}, "standard_errors": {}, "definitions": {"electron_barrier_eV": "The substrate's conduction edge less the Fermi level.", "hole_barrier_eV": "The Fermi level less the substrate's valence edge.", "work_of_separation_J_per_m2": "The energy to part the interface into two relaxed slabs, with the film still strained.", "shortest_distance_across_A": "The shortest distance between an atom of the substrate and one of the film.", "interface_dipole_eV": "How far joining raises the film's levels against the substrate's, from where a common vacuum level puts them."}, "search": ["the learned potential PET-MAD, with D3's dispersion, relaxed 32 placings, and has a work of separation of 1.29 J/m² for this one", "Y₂Ti₂O₇ ends, before relaxing and in one cell of its face, in O₂, YTi at 0.3 Å, O₂ at 0.6 Å, Y₂Ti₂O₆ at 2.1 Å (the cut goes through a plane of O₄, and leaves it partly filled, with O₂)", "Pt₂Si ends, before relaxing and in one cell of its face, in Pt₂Si, Pt₂Si at 2.0 Å"], "other_endings": [], "bonding": "shortest distance across 1.72 Å (Si–O, the film's atom first); contacts within 1.17 times their covalent radii and 0.7 Å of both atoms' shortest: Si–O 2.8 per nm² at 1.72–1.74 Å, Pt–O 1.4 per nm² at 2.08 Å, Pt–Ti 1.4 per nm² at 2.61 Å, Pt–Y 2.8 per nm² at 3.11–3.73 Å", "structure": {"cell_A": [[7.127, 0.0, 0.0], [0.0, 10.079, 0.0], [0.0, 0.0, 48.0]], "symbols": "O O Y Ti O O Y Y Ti Ti O O O O O O O O O O Y Y Ti Ti O O O O Y Y Ti Ti O O O O O O O O O O Y Y Ti Ti O O O O Y Y Ti Ti O O O O O O O O O O Y Y Ti Ti O O O O Y Y Ti Ti O O O O O O O O O O Y Y Ti Ti O O O O Y Y Ti Ti O O O O O O O O O O Y Y Ti Ti O O O O Y Y Ti Ti O O O O O O O O Y Ti O O Pt Pt Si Pt Pt Si Pt Pt Si Pt Pt Si Pt Pt Si Pt Pt Si Pt Pt Si Pt Pt Si Pt Pt Si Pt Pt Si Pt Pt Si Pt Pt Si Pt Pt Si Pt Pt Si Pt Pt Si Pt Pt Si Pt Pt Si Pt Pt Si", "substrate_atoms": 132, "positions_from_the_learned_potential_A": [[2.0, 2.58, 7.34], [5.12, 2.58, 7.33], [7.13, 4.03, 7.66], [3.56, 3.56, 7.69], [4.97, 5.07, 7.87], [2.16, 5.07, 7.87], [5.33, 1.36, 9.31], [1.79, 1.36, 9.31], [5.26, 6.15, 9.36], [1.87, 6.15, 9.36], [7.13, 2.78, 9.35], [3.56, 0.15, 9.28], [3.56, 7.02, 9.27], [0.0, 5.93, 8.96], [3.56, 3.02, 9.41], [7.13, 9.93, 9.23], [5.13, 5.03, 10.79], [5.68, 7.64, 10.62], [1.45, 7.65, 10.62], [2.0, 5.03, 10.79], [3.56, 8.76, 10.81], [0.0, 3.65, 11.31], [3.56, 3.73, 11.27], [7.13, 8.95, 10.79], [2.12, 2.55, 11.47], [1.44, 0.04, 11.42], [5.68, 0.04, 11.42], [5.01, 2.55, 11.47], [1.72, 6.45, 12.87], [5.4, 6.45, 12.87], [1.8, 1.18, 12.9], [5.35, 1.18, 12.9], [3.56, 7.64, 12.81], [7.13, 5.1, 12.92], [0.0, 2.08, 12.92], [3.57, 0.52, 12.93], [7.13, 8.04, 12.87], [3.56, 4.65, 12.86], [1.46, 0.0, 14.35], [2.1, 2.52, 14.35], [5.02, 2.52, 14.35], [5.67, 0.0, 14.35], [7.13, 3.78, 14.67], [3.56, 8.82, 14.67], [0.0, 8.82, 14.67], [3.56, 3.78, 14.67], [5.67, 7.56, 14.99], [5.02, 5.04, 14.99], [2.1, 5.04, 14.99], [1.46, 7.56, 14.99], [5.35, 1.26, 16.45], [1.78, 1.26, 16.45], [5.35, 6.3, 16.45], [1.78, 6.3, 16.45], [7.13, 2.52, 16.45], [3.56, 0.0, 16.45], [3.56, 7.11, 16.45], [0.0, 5.49, 16.45], [3.56, 2.97, 16.45], [0.0, 9.63, 16.45], [5.02, 5.04, 17.91], [5.67, 7.56, 17.91], [1.46, 7.56, 17.91], [2.1, 5.04, 17.91], [3.56, 8.82, 18.23], [0.0, 3.78, 18.23], [3.56, 3.78, 18.23], [0.0, 8.82, 18.23], [2.1, 2.52, 18.55], [1.46, 0.0, 18.55], [5.67, 0.0, 18.55], [5.02, 2.52, 18.55], [1.78, 6.3, 20.01], [5.35, 6.3, 20.01], [1.78, 1.26, 20.01], [5.35, 1.26, 20.01], [3.56, 7.56, 20.01], [0.0, 5.04, 20.01], [0.0, 2.07, 20.01], [3.56, 0.45, 20.01], [0.0, 8.01, 20.01], [3.56, 4.59, 20.01], [1.46, 0.0, 21.48], [2.1, 2.52, 21.48], [5.02, 2.52, 21.48], [5.67, 0.0, 21.48], [0.0, 3.78, 21.8], [3.56, 8.82, 21.8], [0.0, 8.82, 21.8], [3.56, 3.78, 21.8], [5.67, 7.56, 22.12], [5.02, 5.04, 22.12], [2.1, 5.04, 22.12], [1.46, 7.56, 22.12], [5.28, 1.39, 23.54], [1.79, 1.34, 23.47], [5.38, 6.25, 23.51], [1.79, 6.24, 23.53], [7.12, 2.58, 23.66], [3.54, 0.05, 23.55], [3.57, 7.11, 23.57], [0.01, 5.56, 23.53], [3.55, 2.99, 23.61], [0.04, 9.68, 23.63], [5.05, 5.06, 25.04], [5.69, 7.58, 24.99], [1.46, 7.59, 25.03], [2.12, 5.05, 25.02], [3.57, 8.7, 25.19], [7.13, 3.73, 25.62], [3.59, 3.95, 25.59], [0.01, 8.74, 25.25], [2.11, 2.61, 25.89], [1.56, 10.06, 25.76], [5.53, 10.07, 25.64], [4.99, 2.59, 25.84], [1.83, 6.39, 27.11], [5.36, 6.35, 27.06], [1.72, 1.23, 27.04], [5.39, 1.13, 27.03], [3.65, 7.84, 27.13], [0.04, 5.19, 27.16], [7.1, 1.95, 27.19], [3.54, 0.86, 27.55], [7.08, 8.07, 27.11], [3.58, 4.89, 27.19], [1.3, 0.21, 28.84], [5.75, 10.01, 28.49], [3.66, 9.1, 28.99], [7.12, 8.73, 28.84], [5.5, 7.48, 29.15], [1.76, 7.73, 28.92], [0.19, 6.1, 40.54], [2.42, 4.52, 40.55], [2.49, 6.99, 40.67], [3.7, 6.13, 38.66], [1.27, 7.85, 38.66], [6.05, 6.99, 38.76], [0.12, 6.14, 36.74], [2.47, 4.47, 36.74], [2.48, 6.98, 36.74], [3.66, 6.18, 34.79], [1.26, 7.85, 34.8], [6.01, 7.0, 34.78], [0.11, 6.06, 32.96], [2.45, 4.45, 32.97], [2.43, 7.0, 32.77], [3.68, 5.92, 30.99], [1.16, 6.9, 30.7], [5.87, 6.87, 30.69], [2.56, 9.46, 40.54], [4.79, 7.88, 40.55], [4.86, 0.27, 40.67], [6.07, 9.49, 38.66], [3.65, 1.13, 38.66], [1.3, 0.27, 38.76], [2.49, 9.5, 36.74], [4.85, 7.83, 36.74], [4.85, 0.26, 36.74], [6.03, 9.49, 34.75], [3.69, 1.06, 34.76], [1.32, 0.26, 34.76], [2.44, 9.42, 32.82], [4.82, 7.81, 32.76], [5.0, 0.17, 32.56], [6.94, 9.13, 31.49], [3.39, 1.25, 31.2], [1.21, 0.7, 30.49], [4.94, 2.74, 40.54], [0.04, 1.16, 40.55], [0.11, 3.63, 40.67], [1.32, 2.78, 38.66], [6.02, 4.49, 38.66], [3.67, 3.63, 38.76], [4.87, 2.78, 36.74], [0.09, 1.11, 36.74], [0.1, 3.62, 36.74], [1.34, 2.76, 34.86], [5.99, 4.49, 34.86], [3.67, 3.6, 34.82], [4.9, 2.77, 32.91], [0.11, 1.24, 32.93], [0.09, 3.65, 32.87], [1.27, 3.01, 30.88], [6.01, 4.47, 30.94], [3.72, 3.59, 30.9]], "relaxed_positions_A": [[2.0, 2.58, 7.34], [5.12, 2.58, 7.33], [7.13, 4.03, 7.66], [3.56, 3.56, 7.69], [4.97, 5.07, 7.87], [2.16, 5.07, 7.87], [5.33, 1.36, 9.31], [1.79, 1.36, 9.31], [5.26, 6.15, 9.36], [1.87, 6.15, 9.36], [7.13, 2.78, 9.35], [3.56, 0.15, 9.28], [3.56, 7.02, 9.27], [0.0, 5.93, 8.96], [3.56, 3.02, 9.41], [7.13, 9.93, 9.23], [5.13, 5.03, 10.79], [5.68, 7.64, 10.62], [1.45, 7.65, 10.62], [2.0, 5.03, 10.79], [3.56, 8.76, 10.81], [0.0, 3.65, 11.31], [3.56, 3.73, 11.27], [7.13, 8.95, 10.79], [2.12, 2.55, 11.47], [1.44, 0.04, 11.42], [5.68, 0.04, 11.42], [5.01, 2.55, 11.47], [1.72, 6.45, 12.87], [5.4, 6.45, 12.87], [1.8, 1.18, 12.9], [5.35, 1.18, 12.9], [3.56, 7.64, 12.81], [7.13, 5.1, 12.92], [0.0, 2.08, 12.92], [3.57, 0.52, 12.93], [7.13, 8.04, 12.87], [3.56, 4.65, 12.86], [1.46, 0.0, 14.35], [2.1, 2.52, 14.35], [5.02, 2.52, 14.35], [5.67, 0.0, 14.35], [7.13, 3.78, 14.67], [3.56, 8.82, 14.67], [0.0, 8.82, 14.67], [3.56, 3.78, 14.67], [5.67, 7.56, 14.99], [5.02, 5.04, 14.99], [2.1, 5.04, 14.99], [1.46, 7.56, 14.99], [5.35, 1.26, 16.45], [1.78, 1.26, 16.45], [5.35, 6.3, 16.45], [1.78, 6.3, 16.45], [7.13, 2.52, 16.45], [3.56, 0.0, 16.45], [3.56, 7.11, 16.45], [0.0, 5.49, 16.45], [3.56, 2.97, 16.45], [0.0, 9.63, 16.45], [5.02, 5.04, 17.91], [5.67, 7.56, 17.91], [1.46, 7.56, 17.91], [2.1, 5.04, 17.91], [3.56, 8.82, 18.23], [0.0, 3.78, 18.23], [3.56, 3.78, 18.23], [0.0, 8.82, 18.23], [2.1, 2.52, 18.55], [1.46, 0.0, 18.55], [5.67, 0.0, 18.55], [5.02, 2.52, 18.55], [1.78, 6.3, 20.01], [5.35, 6.3, 20.01], [1.78, 1.26, 20.01], [5.35, 1.26, 20.01], [3.56, 7.56, 20.01], [0.0, 5.04, 20.01], [0.0, 2.07, 20.01], [3.56, 0.45, 20.01], [0.0, 8.01, 20.01], [3.56, 4.59, 20.01], [1.46, 0.0, 21.48], [2.1, 2.52, 21.48], [5.02, 2.52, 21.48], [5.67, 0.0, 21.48], [0.0, 3.78, 21.8], [3.56, 8.82, 21.8], [0.0, 8.82, 21.8], [3.56, 3.78, 21.8], [5.67, 7.56, 22.12], [5.02, 5.04, 22.12], [2.1, 5.04, 22.12], [1.46, 7.56, 22.12], [5.27, 1.4, 23.6], [1.79, 1.34, 23.52], [5.36, 6.25, 23.54], [1.78, 6.24, 23.56], [7.12, 2.58, 23.64], [3.55, 0.05, 23.54], [3.57, 7.11, 23.56], [0.0, 5.56, 23.52], [3.54, 2.99, 23.58], [0.03, 9.65, 23.6], [5.04, 5.05, 25.02], [5.69, 7.57, 24.98], [1.47, 7.58, 25.02], [2.12, 5.05, 24.99], [3.58, 8.71, 25.22], [7.12, 3.72, 25.61], [3.59, 3.93, 25.59], [-0.0, 8.74, 25.28], [2.1, 2.59, 25.84], [1.55, 10.07, 25.72], [5.55, 10.08, 25.62], [4.99, 2.58, 25.78], [1.83, 6.39, 27.11], [5.36, 6.34, 27.08], [1.71, 1.22, 27.03], [5.38, 1.11, 27.05], [3.66, 7.81, 27.12], [0.05, 5.2, 27.11], [7.09, 1.96, 27.14], [3.52, 0.8, 27.49], [7.09, 8.07, 27.08], [3.58, 4.87, 27.17], [1.27, 0.24, 28.82], [5.73, 10.0, 28.43], [3.7, 9.08, 29.02], [7.16, 8.74, 28.86], [5.55, 7.49, 29.11], [1.75, 7.77, 28.89], [0.18, 6.07, 40.52], [2.4, 4.49, 40.52], [2.47, 6.96, 40.64], [3.68, 6.11, 38.64], [1.26, 7.82, 38.63], [6.03, 6.96, 38.73], [0.1, 6.11, 36.71], [2.46, 4.44, 36.71], [2.47, 6.95, 36.72], [3.66, 6.14, 34.76], [1.26, 7.82, 34.77], [6.01, 6.98, 34.76], [0.11, 6.04, 32.93], [2.45, 4.42, 32.92], [2.44, 6.99, 32.77], [3.7, 5.94, 31.03], [1.19, 6.93, 30.71], [5.89, 6.85, 30.67], [2.55, 9.43, 40.52], [4.78, 7.85, 40.52], [4.85, 0.25, 40.64], [6.06, 9.47, 38.64], [3.64, 1.1, 38.63], [1.28, 0.24, 38.73], [2.48, 9.47, 36.71], [4.83, 7.8, 36.71], [4.84, 0.23, 36.72], [6.02, 9.49, 34.71], [3.67, 1.03, 34.72], [1.29, 0.24, 34.72], [2.43, 9.43, 32.77], [4.83, 7.79, 32.76], [4.93, 0.17, 32.55], [6.87, 9.13, 31.42], [3.39, 1.26, 31.13], [1.22, 0.7, 30.5], [4.93, 2.71, 40.52], [0.03, 1.13, 40.52], [0.1, 3.61, 40.64], [1.31, 2.75, 38.64], [6.01, 4.46, 38.63], [3.66, 3.6, 38.73], [4.85, 2.75, 36.71], [0.08, 1.09, 36.71], [0.09, 3.59, 36.72], [1.3, 2.75, 34.8], [6.0, 4.45, 34.8], [3.66, 3.56, 34.78], [4.88, 2.76, 32.87], [0.11, 1.21, 32.87], [0.09, 3.62, 32.8], [1.28, 3.03, 30.79], [5.99, 4.47, 30.91], [3.72, 3.6, 30.83]], "largest_force_eV_per_A": 0.07}, "notes_on_the_results": {"warnings": ["Y₂Ti₂O₇'s bare levels, and so the dipole, are those of its partly filled plane, and may be far from a real surface's. So may the line-up, where the crystals hardly bond."]}, "run_times": ["structure search with the learned potential PET-MAD and D3 (186 atoms): 608 s on 16 vCPUs (AMD EPYC).", "r²SCAN+rVV10 potentials and edges of a bulk crystal in our DFT code (22 atoms): 8 s on 16 vCPUs (AMD EPYC).", "HSE06 band edges of a bulk crystal in our DFT code (22 atoms): 8 s on 60 vCPUs (AMD EPYC).", "r²SCAN+rVV10 relaxation of a slab in our DFT code, 3 runs (54 to 186 atoms): 65 to 685 s each on 16 vCPUs (AMD EPYC).", "r²SCAN+rVV10 single point of a slab in our DFT code (186 atoms): 594 s on 60 vCPUs (Intel Xeon).", "r²SCAN+rVV10 single point of a slab in our DFT code, 2 runs (54 to 132 atoms): 70 to 222 s each on 16 vCPUs (AMD EPYC)."]}